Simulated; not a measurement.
{"material": "amorphous Ge₂₉Sb₉S₆₂", "family": "chalcogenide glasses", "design": {"Ge": 29, "As": 0, "Sb": 9, "Si": 0, "Ga": 0, "chalcogens": {"S": 100}}, "nominal_atomic_percent": {"Ge": 29, "Sb": 9, "S": 62.0}, "method": "One small cell of this glass, which a learned potential quenched from the melt. r²SCAN-D3 in the DFT code relaxed the atoms without spin, in a cell whose volume the potential had set, and HSE06 was run on the result. A gap lies between a cell's highest filled and lowest empty levels at Γ. The gap without tail states leaves about four orbitals per hundred atoms out of each band. The formation energy is from the elements' crystals, with no correction. The quench is many orders of magnitude faster than any real melt's, and the glass has no hydrogen or pores, so a deposited film may be denser or lighter. This composition may crystallise or unmix when it is really melted. In tests r²SCAN-D3 lowered the potential's resting cells by 20 to 75 meV/atom, so the potential's structures are approximate.", "check_against_measurements": "None of these values has been checked against measurements.", "atoms_in_the_cell": {"Ge": 23, "S": 49, "Sb": 8}, "shows_crystalline_order": false, "formation_energy_ev_per_atom": -0.251, "r2scan_gap_ev": 1.579, "r2scan_gap_without_tail_states_ev": 2.078, "hse06_gap_ev": 2.123, "hse06_gap_without_tail_states_ev": 2.621, "relaxation": {"converged": true, "steps": 23, "energy_change_ev": -3.899, "largest_force_left_ev_per_angstrom": 0.054}, "structure_from_the_learned_potential": {"cubic_cell_side_angstrom": 13.087, "positions_angstrom": {"Ge": [[12.416, 7.96, 3.702], [5.944, 4.116, 6.505], [10.728, 2.578, 9.852], [9.051, 10.421, 2.646], [7.426, 10.144, 12.923], [7.555, 3.786, 3.161], [0.841, 3.984, 9.3], [3.479, 6.434, 7.877], [5.376, 0.234, 8.619], [2.563, 0.54, 1.454], [9.804, 1.965, 4.987], [4.702, 9.831, 6.11], [12.867, 1.846, 6.889], [7.025, 6.956, 8.122], [5.258, 11.643, 2.15], [3.297, 1.741, 7.935], [7.51, 12.064, 4.868], [5.539, 3.452, 10.246], [6.95, 10.292, 9.518], [0.907, 7.799, 10.663], [8.676, 4.057, 9.47], [10.437, 5.267, 4.369], [2.623, 9.01, 3.867]], "S": [[4.398, 4.332, 1.931], [1.402, 12.777, 3.131], [9.17, 2.257, 2.858], [6.565, 6.193, 6.067], [7.527, 3.976, 11.376], [12.273, 4.43, 3.388], [11.62, 7.648, 1.656], [8.464, 11.976, 9.41], [3.757, 3.981, 7.113], [4.642, 0.842, 2.057], [12.503, 10.685, 11.043], [1.397, 7.147, 4.184], [5.368, 12.051, 5.452], [8.989, 6.209, 8.867], [11.663, 0.942, 8.536], [2.084, 9.226, 9.036], [12.218, 10.655, 7.556], [9.715, 3.937, 6.047], [2.329, 12.521, 12.595], [2.155, 5.761, 9.804], [12.179, 7.455, 9.122], [12.381, 10.163, 4.019], [4.89, 11.111, 9.313], [11.943, 1.301, 4.928], [4.793, 8.638, 4.061], [8.617, 0.452, 6.161], [5.679, 11.509, 12.875], [7.564, 12.448, 2.642], [6.166, 2.871, 4.687], [7.028, 3.046, 8.179], [5.385, 1.14, 10.74], [2.381, 10.385, 5.602], [9.35, 11.258, 12.67], [1.737, 0.784, 6.601], [10.367, 1.358, 11.708], [2.276, 9.619, 1.759], [0.122, 4.043, 7.191], [7.513, 9.114, 7.697], [6.293, 3.905, 1.264], [1.382, 2.475, 0.869], [11.075, 7.187, 5.335], [5.28, 6.597, 9.421], [12.241, 4.041, 10.728], [2.109, 2.212, 9.911], [7.559, 8.913, 1.661], [1.511, 6.114, 0.745], [8.507, 10.095, 4.904], [8.609, 5.78, 3.17], [7.163, 8.785, 11.168]], "Sb": [[0.528, 8.523, 7.18], [0.831, 11.54, 9.224], [10.88, 9.619, 9.547], [0.585, 1.03, 11.968], [8.236, 0.1, 11.57], [2.949, 4.337, 12.97], [12.277, 5.334, 1.082], [0.25, 10.987, 1.892]]}}, "structure_relaxed_by_dft": {"cubic_cell_side_angstrom": 13.087, "positions_angstrom": {"Ge": [[12.49, 7.654, 3.653], [5.985, 4.269, 6.467], [10.822, 2.771, 9.729], [9.306, 10.781, 2.796], [7.785, 10.018, 0.054], [7.561, 3.699, 3.103], [0.818, 4.252, 9.016], [3.674, 6.694, 7.763], [5.74, 12.894, 8.82], [2.358, 0.303, 1.206], [9.743, 1.836, 4.997], [4.71, 9.518, 6.138], [12.912, 1.931, 6.707], [7.121, 6.962, 8.298], [5.202, 11.627, 2.383], [3.43, 1.949, 7.764], [7.449, 12.013, 4.977], [5.495, 3.306, 10.366], [6.998, 10.095, 9.808], [0.856, 8.311, 10.382], [8.588, 3.957, 9.447], [10.467, 5.116, 4.369], [2.719, 8.674, 3.774]], "S": [[4.378, 4.583, 2.053], [1.088, 12.491, 2.791], [9.209, 2.17, 2.847], [6.781, 6.299, 6.174], [7.656, 3.596, 11.384], [12.324, 4.258, 3.459], [11.721, 7.313, 1.584], [8.009, 12.151, 9.807], [3.782, 4.299, 6.871], [4.396, 0.742, 1.872], [12.398, 11.153, 11.013], [1.433, 6.876, 4.185], [5.324, 11.828, 5.517], [9.054, 6.067, 8.994], [11.752, 1.142, 8.506], [2.126, 9.494, 8.837], [12.468, 11.168, 7.137], [9.72, 3.813, 6.048], [2.362, 12.038, 12.474], [1.907, 6.155, 9.417], [11.919, 8.165, 9.105], [12.404, 9.859, 3.808], [4.946, 10.752, 9.579], [11.865, 1.118, 4.906], [4.82, 8.259, 4.082], [8.371, 0.599, 6.225], [5.91, 11.294, 12.958], [7.389, 12.552, 2.792], [6.095, 3.011, 4.65], [6.904, 3.027, 8.192], [5.151, 0.999, 10.825], [2.424, 10.25, 5.401], [9.344, 11.547, 12.867], [1.785, 0.967, 6.465], [10.291, 1.581, 11.577], [2.454, 9.302, 1.664], [0.082, 4.156, 6.909], [7.769, 9.076, 7.942], [6.25, 4.154, 1.291], [1.27, 2.239, 0.901], [11.052, 7.063, 5.268], [5.31, 6.591, 9.485], [12.229, 4.361, 10.482], [2.179, 2.629, 9.66], [8.01, 8.974, 1.92], [1.472, 5.672, 0.614], [8.752, 10.274, 5.063], [8.69, 5.612, 3.1], [7.686, 8.671, 11.371]], "Sb": [[0.671, 9.082, 6.937], [1.126, 12.905, 10.455], [11.031, 10.426, 8.941], [12.179, 0.265, 12.36], [7.421, 0.039, 12.136], [3.0, 3.829, 0.125], [12.243, 4.963, 1.081], [0.322, 10.495, 1.604]]}}, "run_times": ["a learned potential's quench at 0.5 K/ps in LAMMPS, 4 melts to a run, 4 runs (400 atoms): 6,860 to 7,978 s each on 4 vCPUs (AMD EPYC).", "a learned potential's quench of 6 small cells in LAMMPS (81 atoms): 274 s on 4 vCPUs (AMD EPYC).", "r²SCAN-D3 relaxation, 6 runs (78 to 81 atoms): 73 to 185 s each on 16 vCPUs (AMD EPYC, Intel Xeon).", "r²SCAN-D3 single point, 6 runs (78 to 81 atoms): 6 to 14 s each on 16 vCPUs (AMD EPYC, Intel Xeon).", "HSE06 single point, 6 runs (78 to 81 atoms): 16 to 42 s each on 16 vCPUs (AMD EPYC, Intel Xeon)."]}